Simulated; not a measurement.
{"formula": "GdY3S6", "space_group": "P2_1/m", "property": "effective masses", "method": {"name": "r²SCAN without spin–orbit coupling or phonons, as the bare bands' conductivity masses, averaged over each edge's carriers at 300 K", "program": "The DFT code and BoltzTraP2 26.3.1", "known_error": "We have no test on magnets, whose masses depend strongly on the functional."}, "notes": ["A carrier's mass is the harmonic mean over directions.", "The distance to the next band is the least at one k-point, among the states within 0.1 eV of the edge.", "A density-of-states mass is that of one band with both spins which would hold as many carriers.", "Spin–orbit coupling on its heavy atoms can change the masses markedly.", "The moments are held in their order, which a real crystal may have lost at 300 K. Another order, even of nearly the same energy, can halve or double a heavy mass.", "The remaining notes are on the crystal's structure and ground state.", "The gap in r²SCAN is typically 20 to 30% too narrow, by our tests.", "r²SCAN can choose the wrong magnetic order, or give one to a crystal that really has none."], "caution": "The crystal's structure or ground state is in some doubt; see the notes after the results.", "values": {"electron_mass_mₑ": 0.8, "electron_masses_by_direction_mₑ": {"along b": 0.44, "at 2° from the normal to the ab plane": 0.99, "at 2° from a": 2.1}, "electron_density_of_states_mass_mₑ": 0.6, "effective_density_of_conduction_states_at_300_K_per_cm3": 1.2e+19, "conduction_bottom_at": "Γ", "distance_to_the_next_conduction_band_of_its_spin_eV": 0.53, "distance_to_the_conduction_bottom_of_the_other_spin_eV": 0.18, "hole_mass_mₑ": 0.78, "hole_masses_by_direction_mₑ": {"at 2° from [10−1]": 0.36, "along b": 1.6, "at 3° from [101]": 2.1}, "hole_density_of_states_mass_mₑ": 1.1, "effective_density_of_valence_states_at_300_K_per_cm3": 2.8e+19, "valence_top_at": "Γ", "distance_to_the_next_valence_band_of_its_spin_eV": 0.35, "distance_to_the_valence_top_of_the_other_spin_eV": 0.0}, "structure": {"cell": {"a": 11.037, "b": 3.96, "c": 11.304, "beta": 108.68}, "sites": [["Gd", "2e", 0.0455, 0.25, 0.1911], ["Y", "2e", 0.1611, 0.25, 0.5845], ["Y", "2e", 0.4348, 0.25, 0.3317], ["Y", "2e", 0.682, 0.25, 0.0031], ["S", "2e", 0.112, 0.25, 0.9622], ["S", "2e", 0.3975, 0.25, 0.5623], ["S", "2e", 0.4771, 0.25, 0.1124], ["S", "2e", 0.7428, 0.25, 0.7756], ["S", "2e", 0.8081, 0.25, 0.2509], ["S", "2e", 0.9183, 0.25, 0.5972]], "relaxed_in": "r²SCAN", "starting_structure": "a guess, made by putting other elements into another crystal's structure, and relaxing or resizing it with learned potentials"}, "ground_state": {"method": "r²SCAN", "program": "dft", "energy_above_hull_meV_per_atom": 3, "magnetic_order": "ferromagnetic", "kind_of_order_is_decided_in_this_method": false}, "notes_on_the_results": {"notes": ["The remaining notes are on the crystal's structure and ground state.", "The magnetic order is undecided, since the lowest states are too close to rank with confidence."]}, "run_times": {"this_property": ["r²SCAN single point with band energies, 6 runs (20 atoms, 100 k-points, spin-polarised): from 28 s (bands at 258 k-points) to 1.7 min (bands at 320 k-points) on 16 vCPUs, summing to 5.5 min.", "BoltzTraP2, band interpolation and Boltzmann transport (20 atoms, 8 bands, 585 irreducible k-points): 15 s on 4 vCPUs (AMD EPYC).", "Together these used 89 vCPU-minutes."]}}